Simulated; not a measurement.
{"property": "ideal tensile strength", "host": "TiO2", "host_structure": "anatase", "load": "tension along [1 0 0]", "series": ["Ideal strengths of anatase TiO2", "The ideal strength of anatase crystals in tension along [1 0 0]"], "definition": "The crystal is stretched along [1 0 0], which is z, with its atoms and the other five stresses relaxed. The x axis is along [0 1 0]. The ideal strength is the first peak of the true stress against the engineering strain, along a path that keeps the cell's periodicity and the symmetry that the load leaves. It is an upper bound for a crystal with no defects, and real ones usually fail far below it.", "method": "r²SCAN, PBEsol and RPBE each relaxed the crystal and followed its own path, in VASP 6.6.1 (a patched build), in a cell of 6 atoms with 256 k-points and Gaussian smearing of 0.07 eV. All values are from plane waves to 600 eV and the PAW datasets Ti_sv_GW and O_GW_new. Stresses were corrected for the basis's Pulay stress. An optimiser of ours relaxed whatever the load's symmetry leaves free, until what was left should change the stress by about 1% or 0.02 GPa, though a point, even the peak, can be some 6% high where the crystal is about to give way. The highest point was then nudged, within that symmetry, and relaxed again more tightly. A fall of under 2% or 0.03 GPa isn't counted as a peak. The peak is the highest calculated point, so its strain can be off by half a step, and its stress can be about 2% low. HSE06 is a single point at r²SCAN's peak, on 64 k-points. Its stress is the slope of its energy along that path, with r²SCAN's change to the finer mesh added, so it only estimates its own peak. The runs had no spin. r²SCAN's path was tested near its highest stress, and further back if it was unstable there. The test took the phonons by finite displacements (Phonopy), at the 4 wavevectors of a supercell of 24 atoms with 32 k-points, and long waves in every direction from the elastic constants under that stress. It misses instabilities at other wavevectors, and any that has healed by that strain. Wavevectors are in the conventional cell's reciprocal vectors. A long wave's stiffness isn't given where a phonon at Γ is imaginary. Gaps are those on the k-mesh. There is no spin–orbit coupling, zero-point motion or temperature.", "known_errors": "On the cases calculated so far, the main method missed its check against published measurements, most of them taken from abstracts or at second hand: the limit in tension should be at least the strength of the best whiskers, nanowires and sheets, and was 2.4 times that at the median of 31 axes. But it was over 10% below in 5, mostly fcc metals along [1 1 0], whose measurements are themselves doubtful. Over all, the order was right in 84% of the pairs whose measurements differ by over 30%. In a sample of cases, a finer k-mesh with less smearing moved most peaks by under 1%, but several metals' by up to 7%. Where a curve pauses, the mesh can also decide whether that pause counts as the first peak, and so change the value severalfold. Single points in a second code, our DFT code, on the same structures gave most peak stresses within 2%, and all over 1 GPa within 6%. Where PBEsol's peak was estimated in the same way as HSE06's, as a test, it missed that functional's own by 1% at the median, but by over 10% in a few cases.", "peak_stress_GPa": {"r2SCAN": 25.4, "PBEsol": 25.2, "RPBE": 17.9, "HSE06": 24.4}, "agreement": "The methods span 7.5 GPa, or 32% of their mean size.", "strain_at_the_peak_percent": {"r2SCAN": 22.5, "PBEsol": 22.5, "RPBE": 20.0}, "how_the_path_ends": {"r2SCAN, PBEsol and RPBE": "The stress passes through a smooth peak."}, "earlier_instability": "In r²SCAN the path becomes unstable at about 2.8% strain and 6.48 GPa, which is 26% of its highest stress, by a soft phonon at q = (0, 0, 1). Beyond that the crystal would leave this path. It may fail there, or turn into a less symmetric form that carries more, which wasn't followed.", "peak_stress_over_modulus_under_this_load_r2SCAN": 0.104, "unstrained_crystal": {"space_group": "I4_1/amd (141)", "conventional_cell_to_which_the_indices_refer": {"r2SCAN": {"a_ang": 3.777, "c_ang": 9.583}, "PBEsol": {"a_ang": 3.77, "c_ang": 9.553}, "RPBE": {"a_ang": 3.823, "c_ang": 9.799}}, "modulus_under_this_load_from_the_elastic_constants_r2SCAN_GPa": 244, "the_same_from_a_parabola_through_the_path's_first_three_points_r2SCAN_GPa": 242, "structure_r2SCAN": {"cell_ang": [[1.889, 4.791, -1.889], [-1.889, 4.791, 1.889], [1.889, -4.791, 1.889]], "atoms_ang": ["Ti 0.000 0.000 0.000", "Ti 1.889 2.396 0.000", "O 0.000 1.986 0.000", "O 1.889 4.381 0.000", "O 1.889 0.410 0.000", "O 0.000 7.597 0.000"]}}, "path_r2SCAN": {"columns": ["strain_percent", "stress_GPa", "energy_meV_per_atom", "volume_change_percent", "strain_along_x_percent", "strain_along_y_percent", "the_Ti–O_bond_that_stretches_most_ang", "gap_eV"], "rows": ["0.0 | 0.0 | 0.0 | 0.0 | 0.0 | 0.0 | 1.933 | 2.56", "1.0 | 2.4 | 0.9 | 0.2 | -0.2 | -0.6 | 1.947 | 2.53", "2.5 | 5.89 | 5.3 | 0.7 | -0.5 | -1.3 | 1.97 | 2.49", "5.0 | 11.3 | 20.3 | 1.8 | -1.0 | -2.1 | 2.011 | 2.46", "7.5 | 15.8 | 43.8 | 3.2 | -1.4 | -2.6 | 2.054 | 2.46", "10.0 | 19.3 | 73.9 | 4.8 | -1.8 | -3.0 | 2.098 | 2.49", "12.5 | 22.0 | 109.0 | 6.7 | -2.1 | -3.1 | 2.144 | 2.53", "15.0 | 23.7 | 147.6 | 8.7 | -2.4 | -3.2 | 2.189 | 2.56", "17.5 | 24.8 | 188.4 | 10.7 | -2.6 | -3.2 | 2.235 | 2.58", "20.0 | 25.3 | 230.5 | 12.9 | -2.9 | -3.2 | 2.282 | 2.61", "22.5 | 25.4 | 273.0 | 15.0 | -3.0 | -3.2 | 2.328 | 2.63", "25.0 | 25.2 | 315.4 | 17.3 | -3.2 | -3.1 | 2.375 | 2.66", "27.5 | 24.7 | 357.2 | 19.6 | -3.3 | -3.0 | 2.422 | 2.69"]}, "tests_of_stability_r2SCAN": {"columns": ["strain_percent", "lowest_phonon", "stiffness_of_the_softest_long_wave_GPa"], "rows": ["2.5 | 1.11 THz at q = (0, 0, 1) | 39.5", "5.0 | 3.16i THz at q = (0, 0, 1) | –", "10.0 | 7.64i THz at Γ | –", "17.5 | 10.50i THz at Γ | –"]}, "path_PBEsol_strain_percent_and_stress_GPa": "0.0 -0.02; 1.0 2.31; 2.5 5.76; 5.0 11.1; 7.5 15.7; 10.0 19.4; 12.5 21.9; 15.0 23.6; 17.5 24.7; 20.0 25.2; 22.5 25.2; 25.0 24.9; 27.5 24.3", "path_RPBE_strain_percent_and_stress_GPa": "0.0 -0.01; 1.0 1.74; 2.5 4.27; 5.0 8.09; 7.5 11.3; 10.0 13.8; 12.5 15.7; 15.0 17.0; 17.5 17.6; 20.0 17.9; 22.5 17.9; 25.0 17.6; 27.5 17.3", "at_the_highest_stress_r2SCAN": {"space_group": "Imma (74)", "stresses_xx_yy_zz_yz_xz_xy_GPa_tension_positive": [0.05, -0.05, 25.4, 0.0, 0.0, 0.0], "bonds_in_the_cell_with_their_lengths_unstrained_and_here_ang": ["4 Ti–O: 1.93 to 2.33", "2 Ti–O: 1.99 to 2.15", "4 Ti–O: 1.93 to 1.89", "2 Ti–O: 1.99 to 1.76"], "structure": {"cell_ang": [[1.832, 4.639, -2.314], [-1.832, 4.639, 2.314], [1.832, -4.639, 2.314]], "atoms_ang": ["Ti 0.000 -0.148 0.000", "Ti 1.832 2.467 0.000", "O 0.000 2.003 0.000", "O 1.832 4.230 0.000", "O 1.832 0.316 0.000", "O 0.000 7.369 0.000"]}}, "gaps_there_on_HSE06's_mesh_eV": {"HSE06": 3.85, "r2SCAN": 2.63}, "run_times": ["r²SCAN relaxation of the crystal, in VASP (6 atoms): 367 s on 16 vCPUs (AMD EPYC).", "r²SCAN relaxations along the path, in VASP (6 atoms): 1,343 s on 16 vCPUs (AMD EPYC).", "HSE06 single point at the peak, in VASP (6 atoms): 1,817 s on 32 vCPUs (AMD EPYC).", "r²SCAN single point at the peak, in VASP (6 atoms): 46 s on 16 vCPUs (AMD EPYC).", "r²SCAN phonons and stiffness of the unstrained crystal, in VASP (24 atoms): 643 s on 32 vCPUs (AMD EPYC).", "r²SCAN phonons and stiffness of the strained crystal, in VASP, 4 runs (24 atoms): 939 to 2,103 s each on 32 vCPUs (AMD EPYC, Intel Xeon).", "PBEsol relaxation of the crystal, in VASP (6 atoms): 35 s on 16 vCPUs (Intel Xeon).", "PBEsol relaxations along the path, in VASP (6 atoms): 466 s on 16 vCPUs (Intel Xeon).", "RPBE relaxation of the crystal, in VASP (6 atoms): 101 s on 16 vCPUs (AMD EPYC).", "RPBE relaxations along the path, in VASP (6 atoms): 669 s on 16 vCPUs (AMD EPYC)."]}